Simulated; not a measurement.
{"formula": "SrDySi4N7", "space_group": "P6_3mc", "property": "refractive index and optical absorption", "method": {"name": "r²SCAN by independent particles, moved to HSE06's gap, without excitons, local fields, phonons or spin–orbit coupling", "program": "our DFT code", "known_error": "We have no test with 4f electrons held in the core, and in our tests on 54 other crystals with direct gaps over 1.2 eV, it missed the refractive index measured below the gap by 3% on average."}, "notes": ["The 4f electrons of Dy are held in the core, so every transition from or to them is missing, and the real crystal can absorb light below these onsets.", "The remaining notes are on the crystal's structure and ground state.", "Dy is calculated as trivalent, with its 4f electrons held in the core, so their moment and levels are left out. Its PAW file is pslibrary's, regenerated with an added f projector that was set by agreement with VASP.", "The gap in r²SCAN is usually too narrow, but the 4f levels that are left out, above all Pr's and Tb's, can really lie inside a wide gap, and make the real one narrower still."], "values": {"refractive_index_at_long_wavelengths": 2.12, "electronic_permittivity": 4.48, "refractive_index_at_589_nm": 2.16, "refractive_index_at_589_nm_by_polarisation": {"across c": 2.16, "along c": 2.17}, "birefringence_at_long_wavelengths": 0.01, "birefringence_at_589_nm": 0.013, "abbe_number": 35, "onset_of_direct_absorption_at_1_per_μm_eV": 4.72, "onset_above_band_gap_eV": 0.56, "onset_of_direct_absorption_at_10_per_μm_eV": 5.32, "direct_absorption_at_589_nm_per_μm": 0, "efficiency_of_an_ideal_solar_cell_0.5_μm_thick_by_direct_absorption_percent": 0.0}, "structure": {"cell": {"a": 6.018, "c": 9.814}, "sites": [["Sr", "2b", "1/3", "2/3", 0], ["Dy", "2b", "1/3", "2/3", 0.3696], ["Si", "2a", 0, 0, 0.4463], ["Si", "6c", 0.1738, 0.8262, 0.679], ["N", "2a", 0, 0, 0.2556], ["N", "6c", 0.1527, 0.8473, 0.5065], ["N", "6c", 0.4882, 0.5118, 0.7308]], "relaxed_in": "r²SCAN", "starting_structure": "a guess, made by putting other elements into another crystal's structure, and relaxing or resizing it with learned potentials"}, "ground_state": {"method": "r²SCAN", "program": "our DFT code", "energy_above_hull_meV_per_atom": 1, "magnetic_order_without_4f_moments": "none"}, "notes_on_the_results": {"notes": ["Every transition is moved up by 0.74 eV, which makes the least direct gap 4.31 eV, as in HSE06. The band gap in HSE06 is 4.16 eV, and without phonons nothing is absorbed between the two.", "The transition across r²SCAN's least direct gap, at Γ, is forbidden or nearly so: its Kane energy 2|p|²/m is under 0.01 eV. The first transition at that point whose mean Kane energy is 1 eV or more lies 0.61 eV higher.", "Direct absorption that is under 1 per μm, but can still matter in a thick piece, begins at the least direct gap of 4.31 eV.", "Some polarisation reaches 1 per μm at 4.69 eV, and at 4.91 eV all of them do, a spread of 0.22 eV. By axis, it is first reached at 4.91 eV across c and 4.69 eV along c.", "The onsets share the error of HSE06's gap. In our tests on crystals other than halides to which it gave 4 to 6 eV, HSE06 missed 14 measured band gaps by 0.4 eV on average, nearly always too narrow, and 28 edges of absorption by as much, either way."]}, "run_times": {"this_property": ["Our DFT code, HSE06 single point with band energies (26 atoms, 18 k-points, bands at 2 k-points): 55 s on 16 vCPUs (Intel Xeon).", "Our DFT code, r²SCAN single point with independent-particle optics (26 atoms, 75 k-points, 162 bands, k·p interpolation between the k-points): 95 s on 4 vCPUs (Intel Xeon).", "Our DFT code, r²SCAN single point with independent-particle optics (26 atoms, 75 k-points, 1 k-point for the optics, 63 empty bands): 33 s on 4 vCPUs (Intel Xeon).", "Together these used 23 vCPU-minutes."]}}